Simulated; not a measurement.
{"formula": "GdSeBr", "space_group": "Pmmn", "property": "effective masses", "method": {"name": "r²SCAN+rVV10 without spin–orbit coupling or phonons, as the bare bands' conductivity masses, averaged over each edge's carriers at 300 K", "program": "The DFT code and BoltzTraP2 26.3.1"}, "notes": ["The layers lie in the ab plane.", "A carrier's mass is the harmonic mean over directions.", "The distance to the next band is the least at one k-point, among the states within 0.1 eV of the edge.", "The masses are averaged over magnetic domains.", "Spin–orbit coupling on its heavy atoms can change the masses markedly.", "The moments are held in their order, which a real crystal may have lost at 300 K. Another order, even of nearly the same energy, can halve or double a heavy mass.", "Values are capped at 50 mₑ. A heavier mass is only rough, and the interpolation's noise can make it far too light.", "The remaining notes are on the crystal's structure and ground state.", "The gap in r²SCAN+rVV10 is typically 20 to 30% too narrow, by our tests.", "r²SCAN+rVV10 can choose the wrong magnetic order, or give one to a crystal that really has none."], "caution": "Some of these results are doubtful; see the notes after them.", "structure": {"origin_choice": 2, "cell": {"a": 4.178, "b": 5.667, "c": 7.94}, "sites": [["Gd", "2a", 0.25, 0.25, 0.1496], ["Se", "2b", 0.25, 0.75, 0.1023], ["Br", "2b", 0.25, 0.75, 0.6082]], "relaxed_in": "r²SCAN+rVV10", "starting_structure": "a guess, made by putting other elements into another crystal's structure, and relaxing or resizing it with learned potentials"}, "values": {"electron_mass_mₑ": 5.5, "electron_masses_by_direction_mₑ": {"along b": 3.9, "along a": 4.2, "along c": 20}, "electron_mass_within_layers_mₑ": 4.0, "electron_density_of_states_mass_mₑ": 8.6, "effective_density_of_conduction_states_at_300_K_per_cm3": 6.3e+20, "distance_to_the_next_conduction_band_of_its_spin_eV": 0.0, "hole_mass_mₑ": 0.63, "hole_masses_by_direction_mₑ": {"along b": 0.26, "along a": 1.1, "along c": "over 50"}, "hole_mass_within_layers_mₑ": 0.42, "hole_density_of_states_mass_mₑ": 2.0, "effective_density_of_valence_states_at_300_K_per_cm3": 7.1e+19, "distance_to_the_next_valence_band_of_its_spin_eV": 0.0}, "ground_state": {"method": "r²SCAN+rVV10", "program": "dft", "energy_above_hull_meV_per_atom": 19, "magnetic_order": "antiferromagnetic"}, "notes_on_the_results": {"notes": ["Holes: 0.26 mₑ along b, 1.05 along a and over 100 along c, with a harmonic mean of 0.63. Within the layers the mass runs from 0.26 mₑ along b to 1.05 along a, with a harmonic mean of 0.42. Their density-of-states mass, with all bands and valleys, is 2.00 mₑ. At the edge's own wavevector, the next band of its spin lies 0.04 eV lower. Among the states within 0.1 eV of the edge, that vertical distance falls to zero.", "HSE06 puts a band edge in another valley, so the masses may differ from these.", "The magnetic cell is twice as large as the crystal's primitive cell. That folds the bands, so the next band can be the same one, brought from another wavevector.", "The remaining notes are on the crystal's structure and ground state.", "The crystal's relaxation moved far from the starting structure.", "Another structure of this formula, one built by analogy with a form of GdSBr, in space group P2_1/c, lies 5 meV per atom below the crystal."], "on_the_method": {"known_error": "We have no test on magnets or on bands as narrow as its electrons', whose masses depend strongly on the functional, and whose real carriers often hop as small polarons."}}, "run_times": {"this_property": ["r²SCAN+rVV10 single point with band energies, 7 runs (12 atoms, 128 k-points, spin-polarised): from 11 s (bands at 1 k-point) to 2.8 min (bands at 320 k-points) on 16 vCPUs, summing to 6.4 min.", "BoltzTraP2, band interpolation and Boltzmann transport (12 atoms, 36 bands, 817 irreducible k-points): 44 s on 4 vCPUs (AMD EPYC).", "Together these used 1.7 vCPU-hours."]}}